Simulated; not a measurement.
{"formula": "Cs2Li2GeS4", "space_group": "P-1", "property": "band gap", "method": {"name": "HSE06, without phonons or spin–orbit coupling, but for the values that name the coupling", "program": "dft", "known_error": "In our tests on 150 semiconductors to which it gave 1 to 4 eV, HSE06 missed the measured gap by 0.3 eV on average, and was up to about 1 eV too narrow in ionic ones."}, "notes": ["Coordinates of k are in the reciprocal axes of the conventional cell."], "values": {"band_gap_eV": 3.67, "gap_type": "indirect, but nearly direct", "valence_top_at": "zone-boundary point k = (0, 0.5, 0)", "conduction_bottom_at": "Γ", "least_direct_gap_eV": 3.69, "least_direct_gap_at": "Γ", "band_gap_with_spin_orbit_eV": 3.66}, "structure": {"cell": {"a": 6.849, "b": 6.847, "c": 10.565, "alpha": 87.04, "beta": 75.11, "gamma": 86.48}, "sites": [["Cs", "2i", 0.0169, 0.3507, 0.2272], ["Cs", "2i", 0.2699, 0.205, 0.5563], ["Li", "2i", 0.2199, 0.0629, 0.9148], ["Li", "2i", 0.4251, 0.6889, 0.955], ["Ge", "2i", 0.3608, 0.8209, 0.2301], ["S", "2i", 0.1304, 0.8477, 0.1106], ["S", "2i", 0.2332, 0.698, 0.4256], ["S", "2i", 0.3786, 0.3668, 0.8854], ["S", "2i", 0.4979, 0.105, 0.2375]], "relaxed_in": "r²SCAN+rVV10", "starting_structure": "a guess, made by putting other elements into another crystal's structure, and relaxing or resizing it with learned potentials"}, "ground_state": {"method": "r²SCAN+rVV10", "program": "dft", "energy_above_hull_meV_per_atom": 0, "band_gap_eV": 2.96, "magnetic_order": "none"}, "notes_on_the_results": {"notes": ["The gap with spin–orbit coupling is HSE06's, less the 0.01 eV that the coupling takes from the gap in r²SCAN on this structure."]}, "run_times": {"this_property": ["HSE06 single point with band energies (18 atoms, 24 k-points, bands at 6 k-points): 20 s on 32 vCPUs (AMD EPYC).", "r²SCAN single point (18 atoms, 24 k-points): 15 s on 4 vCPUs (AMD EPYC).", "r²SCAN single point (18 atoms, 90 k-points): 12 s on 16 vCPUs (AMD EPYC).", "r²SCAN single point with band energies, 2 runs (18 atoms, 24 k-points): 9 s (bands at 29 k-points) and 20 s (bands at 107 k-points) on 16 vCPUs.", "r²SCAN+SOC single point with band energies (18 atoms, 24 k-points, with a search for the band edges over many further k-points): 22 s on 16 vCPUs (AMD EPYC).", "Together these used 28 vCPU-minutes.", "Of these, the runs added for a study of the band edges with spin–orbit coupling (methods run: r²SCAN, r²SCAN+SOC) used 18 vCPU-minutes.", "A calculation may also rest on runs that weren't added for it."]}}